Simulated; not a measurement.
{"material": "P-3m1 GeSb₄Te₇(0001) on Cc Cu₂SiS₃(010)", "family": "junctions of semiconductors and insulators", "design": {"substrate": "Cu2SiS3", "film": "GeSb4Te7", "fit": 1}, "method": "Our DFT code. r²SCAN+rVV10 with PAW at 480 eV and a dipole correction, on two stoichiometric slabs that meet at one interface, in vacuum. A metal's slab is about 12 Å thick, and another's about 18 to 22 Å, or less in the densest crystals. The learned potential PET-MAD, with D3, thins the strained film, relaxes each slab's far face, and searches the placings of a few stored endings. It moves a magnetic metal, and some other magnets, only as a whole, and those thin as a usual metal does. For up to three pairs of endings, DFT then relaxes up to 6 Å on each side of the interface, with the rest of the film rigid, and the same atoms of each slab alone. The values are those of the pair with the highest work of separation less the cost of its two cuts, which is the potential's less what the bare slabs gain in DFT. Band edges are the unstrained bulk crystals' in HSE06, plus spin–orbit shifts from r²SCAN in VASP where an element is as heavy as Cu (in a magnet, only with Se, Br, Te or I). They are lined up by the atoms' potentials in each slab's middle, and followed to the interface along any field there. Where a metal's carriers enter r²SCAN's own bands, they are read just behind the relaxed atoms. The crystals were relaxed once beforehand in VASP's r²SCAN+rVV10, and PET-MAD ranked their faces.", "check_against_measurements": {"summary": "The valence offsets were compared with published measurements on 103 pairs, whatever face was measured, and the conduction offsets on 40, many of them derived from measured gaps. They were 0.91 and 0.93 eV off (root mean square). Half of the valence offsets were within 0.38 eV, but 19 missed by over 1 eV, and the worst by 3.9 eV. Sorted afterwards, those with a face that is said to be made neutral by a partly filled plane, or with a warning of a field, did no better than predicting no change, and those with a gap of over 6 eV were about 1.2 eV off. The work and the dipole are unchecked. About a fifth of the library was added after this comparison: most of its magnets, ordered alloys and semimetals, every crystal of over 24 atoms, and those with Pr, Nd or a noble gas.", "properties": {"valence offset": {"bar": "missed, with a mean error in a change of 0.92 eV, against a bar of 0.35 and 1.76 for predicting no change", "least_change_taken_as_resolved": "0.95 eV"}, "conduction offset": {"bar": "missed, with a mean error in a change of 0.70 eV, against a bar of 0.35 and 1.42 for predicting no change", "least_change_taken_as_resolved": "0.95 eV"}}}, "known_limit": "Our DFT code often warns that a k-mesh, which is shifted off Γ, lacks the crystal's symmetry. For 107 bulk crystals with that warning, the HSE06 gaps were within 0.1 eV of VASP's. Its effect on the slabs is untested.", "no_result": "The band edges of bulk GeSb₄Te₇ couldn't be calculated, so no DFT was run on the interface. The electrons did not reach self-consistency.", "run_times": ["r²SCAN+rVV10 potentials and edges of a bulk crystal in our DFT code, 2 runs (12 atoms): 11 to 17 s each on 16 vCPUs (AMD EPYC).", "HSE06 band edges of a bulk crystal in our DFT code, 2 runs (12 atoms): 19 to 36 s each on 16 vCPUs (AMD EPYC).", "structure search with the learned potential PET-MAD and D3 (228 atoms): 449 s on 16 vCPUs (AMD EPYC)."]}